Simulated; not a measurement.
{"formula": "Ir3Si7", "space_group": "Im-3m", "property": "elastic stiffness", "method": {"name": "r²SCAN, from the stresses under strains of about 1% with the atoms relaxed, at 0 K", "program": "dft", "known_error": "In our tests of r²SCAN on semiconductors and insulators without moments, the bulk modulus was typically 6% from the measured one (167 crystals), and the shear modulus 4%, mostly too high (57)."}, "notes": ["The constants are the independent ones, in Voigt's notation.", "The first three moduli are a polycrystal's, as Hill's means of Reuss's and Voigt's bounds, and they give the sound speeds and the Debye temperature. The hydrostatic bulk modulus is a single crystal's, in the limit of zero pressure. The minimum conductivity is Cahill's estimate of what vibrations alone would carry in the same solid fully disordered, at high temperature, and isn't the crystal's.", "An elastically stable crystal can still have unstable vibrations.", "The values leave out spin–orbit coupling.", "The remaining notes are on the crystal's structure and ground state.", "In an intermetallic compound, boride, carbide or silicide of a transition metal, the gap in r²SCAN can be too wide as well as too narrow."], "values": {"bulk_modulus_GPa": 206, "shear_modulus_GPa": 126, "young_modulus_GPa": 315, "poisson_ratio": 0.25, "elastically_stable": true, "elastic_constants_GPa": {"C11": 363, "C12": 128, "C44": 133}, "density_g_per_cm3": 8.7, "hydrostatic_bulk_modulus_GPa": 206, "bulk_modulus_bounds_GPa": [206, 206], "shear_modulus_bounds_GPa": [126, 127], "universal_anisotropy_index": 0.02, "bulk_over_shear_modulus": 1.63, "young_moduli_along_x_y_z_GPa": [297, 297, 297], "linear_compressibilities_along_x_y_z_per_TPa": [1.62, 1.62, 1.62], "longitudinal_sound_speed_km_per_s": 6.56, "transverse_sound_speed_km_per_s": 3.81, "mean_sound_speed_km_per_s": 4.23, "debye_temperature_K": 514, "minimum_lattice_thermal_conductivity_W_per_m_K": 1.3}, "structure": {"cell": {"a": 8.39}, "sites": [["Ir", "12e", 0.3385, 0, 0], ["Si", "12d", 0.25, 0, 0.5], ["Si", "16f", 0.1684, 0.1684, 0.1684]], "relaxed_in": "r²SCAN", "starting_structure": "a guess, made by putting other elements into another crystal's structure, and relaxing or resizing it with learned potentials"}, "ground_state": {"method": "r²SCAN", "program": "dft", "energy_above_hull_meV_per_atom": 60, "magnetic_order": "none"}, "run_times": {"this_property": ["r²SCAN relaxation in a fixed cell for the elastic constants, 2 runs (20 atoms, 6×6×6 k-mesh): 23 s (5 steps) and 24 s (4 steps) on 16 vCPUs (AMD EPYC)."]}}